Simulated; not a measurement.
{"reaction": "NbHCl4 + SiH4 → NbH2Cl3 + SiH3Cl", "what": "Exchange of ligands in the gas: Cl on Nb changes places with H on the Si of SiH4.", "about": "One reaction of two uncharged molecules in the gas. The first is a precursor for atomic layer or chemical vapour deposition, a fragment of one or the product of its earlier exchanges, and the other a co-reactant, etchant, by-product or radical that it may meet. Such reactions run where doses overlap, and are only analogues of those on a surface. The reaction was listed by rule, so the same pair may react faster in another way, and its molecules may never have been made. Each is taken as a monomer, though some, such as BH3 and many of Al's, dimerise. Formulas show which atoms are joined, and no multiple bonds.", "method": {"program": "PySCF 2.15.1, in Gaussian basis sets with density fitting. Elements beyond Kr have scalar-relativistic core potentials, and lighter ones no relativity.", "search": "The learned potential OrbMol-v2 searched each molecule's shapes, conformers and spins. It sought the path from random guesses with the bonds half made, and by drawing the free molecules together, and followed each saddle down on both sides. Isomers of one complex are taken to interconvert freely.", "structures": "The lowest few forms of each molecule and the lowest path's saddles were relaxed in ωB97X-D3(BJ), in def2-TZVP with def2-SVP on C and H. So were that path's intermediates, and the reactants' complex and the deepest one where the potential binds them by over 34 kJ/mol, in one whole spin. That functional also gave the harmonic vibrations (by finite differences), the dipoles, the Mayer bond orders and the Hirshfeld charges, whose free atoms are spherical, spin-restricted Hartree–Fock ones.", "energies": "Single points on those structures in def2-TZVPD, with no counterpoise correction. ωB97M-V is the main method, and each molecule has the spin that is lowest in it. Open shells are unrestricted, and so is a singlet saddle, pair's complex or molecule with a partly filled d shell, where ωB97X-D3(BJ) finds that lower. Those states were tested for stability only in that functional, from which the others start. The d⁰ molecules of Cr, Ru and Os were tested too, unless a doubt says otherwise, but are taken as open shells only where all four functionals prefer that by 8 kJ/mol or more, since exact exchange favours it. Other singlet molecules are restricted and untested. r²SCAN has no exact exchange, and usually puts barriers too low. Spin–orbit coupling is left out, but for the levels of free O, OH and halogen atoms, which are from separate first-order PBE0 runs in our DFT code.", "CCSD(T)": "On restricted Hartree–Fock orbitals with a frozen core, in def2-TZVPP, plus MP2's change on going to def2-QZVPP. It isn't extrapolated to a complete basis. Transition metals' outer s and p shells, and the d shells of Ga to Br and In to I, are correlated in these valence bases with no counterpoise correction, which overbinds their saddles and complexes (by up to 26 kJ/mol, or 39%, in a few tests in MP2).", "thermal_terms": "Ideal gases at 1 bar, of rigid rotors with unscaled harmonic vibrations, each in one conformer. The entropy of modes under about 100 cm⁻¹ is damped by Grimme's formula. All the methods share these terms.", "rates": "Transition-state theory from the free reactants over each saddle, with Eckart's tunnelling. That is in series with their meeting, as hard spheres 5 Å across, and with the products' parting, by detailed balance with such a meeting (or for a single product, with its falling apart at kT/h). They're forward rates, in the limit of high pressure, with any complex in a steady state. An error of 10 kJ/mol changes one eightfold at 300 °C. The shared entropies' error can be tenfold too, and isn't in the spread."}, "known_errors": ["Against measurements on small molecules, ωB97M-V missed three of our five marks. Its reaction enthalpies are off by 7 kJ/mol on average (8%) in 27 cases with no transition metal, which passed, and by 20 (24%) in 14 with one, which missed. Its 16 rates of abstraction are off threefold on average, which passed. Its 12 other rates are off twentyfold, and their changes between like cases by 106%, which missed. The worst are its only two of transition metals: Ti(NMe2)4 with NH3 is ten million times too slow, for no known reason, and Fe(CO)4 with H2, which changes spin, 20,000 times too fast. Its 20 activation energies are off by 7 kJ/mol (42%), which missed. In that order CCSD(T), which lacks that Ti case, is off by 6%, 16%, elevenfold, eightfold and 21%. Four more cases have no calculated rate. Nearly all the rates are of silanes and germanes, and none is of Mo, W, Ru, Rh or Ir, nor of an exchange between centres, a silylation, an addition to an oxo or a transfer of O.", "In 47 random cases with a rate, most of them small, a separate search from other random starts gave one over ten times higher in 1 (2%), by 300,000 times, and over ten times lower in 2.", "DFT refines only the potential's lowest saddle for a stage, unless that fails. "], "molecules": {"NbHCl4": {"spin": "singlet", "reacting_bonds": ["Nb–Cl 2.25 Å, order 1.14"], "charges_e": ["Nb +0.70"], "dipole_D": 0.23, "symmetry_number": 2}, "SiH4": {"spin": "singlet", "reacting_bonds": ["Si–H 1.48 Å, order 0.96"], "charges_e": ["Si +0.29"], "dipole_D": 0.0, "symmetry_number": 12}, "NbH2Cl3": {"spin": "singlet", "reacting_bonds": ["Nb–H 1.72 Å, order 0.94"], "charges_e": ["Nb +0.67"], "dipole_D": 1.11, "symmetry_number": 1}, "SiH3Cl": {"spin": "singlet", "reacting_bonds": ["Si–Cl 2.05 Å, order 1.13"], "charges_e": ["Si +0.34"], "dipole_D": 1.34, "symmetry_number": 3}}, "reaction_enthalpy_at_298_K_kJ_mol": {"ωB97M-V": 35.9, "PW6B95-D3(BJ)": 48.8, "PBE0-D3(BJ)": 46.7, "r²SCAN-D4": 57.0, "CCSD(T)": 43.7, "range": "21.1 kJ/mol, 45% of their mean size", "signs": "agree"}, "of_which_zero_point_kJ_mol": -0.5, "reaction_entropy_at_298_K_J_mol_K": 30.0, "ωB97M-V_reaction_free_energy_at_1_bar_kJ_mol": {"100 °C": 24.8, "200 °C": 21.9, "300 °C": 19.0, "400 °C": 16.1}, "paths": [{"whole_spin": "singlet", "tries": 192, "path": "The lowest found. A lower one may exist.", "stages": [{"saddle_between": "the reactants' complex and the products' complex, by descents in DFT", "imaginary_mode_cm-1": "250i", "enthalpy_over_the_free_reactants_at_298_K_kJ_mol": {"ωB97M-V": 79.2, "PW6B95-D3(BJ)": 75.9, "PBE0-D3(BJ)": 74.8, "r²SCAN-D4": 84.5, "CCSD(T)": 81.2, "range": "9.7 kJ/mol, 12% of their mean size", "signs": "agree"}, "of_which_zero_point_kJ_mol": 7.2, "entropy_at_298_K_J_mol_K": -146.9, "parting": ["Nb–Cl 2.52 Å, order 0.60", "Si–H 1.76 Å, order 0.33"], "forming": ["Nb–H 1.79 Å, order 0.58", "Si–Cl 2.30 Å, order 0.66"], "other_bonds_between_the_two": ["Nb–Si 3.14 Å, order 0.24"], "charge_on_the_first_reactants_atoms_e": 0.03, "structure_Å": "Nb 0.00 0.00 0.00; Cl -1.33 -1.90 0.16; Cl -1.71 0.91 -1.61; Cl 1.42 0.15 -1.77; Cl 1.27 -0.15 1.84; H -0.06 1.68 0.34; Si -3.04 0.74 0.27; H -3.25 -0.09 1.48; H -4.14 0.31 -0.63; H -1.39 0.69 0.89; H -3.12 2.18 0.58"}]}], "rates": {"°C": [100, 200, 300, 400], "log10_rate_constant_cm3_per_molecule_and_s": {"ωB97M-V": [-25.2, -22.7, -21.1, -19.9], "PW6B95-D3(BJ)": [-24.8, -22.4, -20.8, -19.7], "PBE0-D3(BJ)": [-24.6, -22.3, -20.7, -19.6], "r²SCAN-D4": [-26.0, -23.3, -21.6, -20.3], "CCSD(T)": [-25.5, -23.0, -21.3, -20.1], "range": [1.4, 1.0, 0.9, 0.7]}, "ωB97M-V_log10_chance_per_collision": [-15.8, -13.4, -11.8, -10.7], "ωB97M-V_limited_at_300_°C_by": "a saddle", "ωB97M-V_tunnelling_factor_at_the_highest_saddle": [1.0, 1.0, 1.0, 1.0]}, "run_times": ["search over shapes, conformers and spins, with the learned potential OrbMol-v2, 4 runs (5 to 6 atoms): 12 to 20 s each on 4 vCPUs (AMD EPYC, Intel Xeon).", "ωB97X-D3(BJ) relaxations and vibrations, and single points in four functionals, in PySCF, 3 runs (6 atoms): 212 to 297 s each on 8 vCPUs (AMD EPYC).", "ωB97X-D3(BJ) relaxations and vibrations, and single points in four functionals, in PySCF, 2 runs (5 atoms): 24 to 37 s each on 4 vCPUs (AMD EPYC).", "search for a reaction's path, with the learned potential OrbMol-v2, 2 runs (11 atoms): 288 to 302 s each on 16 vCPUs (AMD EPYC, Intel Xeon).", "ωB97X-D3(BJ) saddle search and vibrations, and single points in four functionals, in PySCF (11 atoms): 2,536 s on 8 vCPUs (Intel Xeon).", "CCSD(T) in a triple-zeta basis, and MP2 in that and a quadruple-zeta one, in PySCF (11 atoms): 2,508 s on 16 vCPUs (Intel Xeon).", "CCSD(T) in a triple-zeta basis, and MP2 in that and a quadruple-zeta one, in PySCF, 2 runs (6 atoms): 406 to 419 s each on 8 vCPUs (AMD EPYC, Intel Xeon).", "CCSD(T) in a triple-zeta basis, and MP2 in that and a quadruple-zeta one, in PySCF, 2 runs (5 atoms): 24 to 38 s each on 4 vCPUs (AMD EPYC).", "search for forms with the ligands in other places, with the learned potential OrbMol-v2 (6 atoms): 25 s on 4 vCPUs (AMD EPYC)."]}